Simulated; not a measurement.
{"formula": "CaMgIrSn", "space_group": "Cmc2_1", "property": "plasma frequency and Fermi velocity", "method": {"name": "r²SCAN", "program": "The DFT code and BoltzTraP2 26.3.1", "known_error": "In our tests on 28 metals, its plasma frequencies missed the measured ones by 13% in the median and were mostly too high, most of all in the magnets Fe and FeSn, at 1.7 and 2.6 times the measured."}, "notes": ["BoltzTraP2 interpolated the bands from 1400 irreducible k-points. The sums over the Fermi surface are at 300 K, without spin–orbit coupling. The plasma frequency is Drude's, unscreened. All electrons are taken to have one mean free path λ, which isn't calculated. Correlations that make electrons heavier are left out."], "values": {"plasma_frequency_eV": 3.81, "rms_fermi_velocity_1e5_m_per_s": 5.68, "resistivity_times_mean_free_path_1e-16_ohm_m2": 20.4, "lowest_plasma_frequency_eV": 1.61, "highest_plasma_frequency_eV": 4.65, "resistivity_times_mean_free_path_along_best_axis_1e-16_ohm_m2": 14.7, "resistivity_times_mean_free_path_along_worst_axis_1e-16_ohm_m2": 83.3}, "structure": {"cell": {"a": 4.376, "b": 10.303, "c": 7.753}, "sites": [["Ca", "4a", 0, 0.0628, 0], ["Mg", "4a", 0, 0.3432, 0.187], ["Ir", "4a", 0, 0.2175, 0.4923], ["Sn", "4a", 0, 0.3475, 0.7974]], "relaxed_in": "r²SCAN", "starting_structure": "a guess, made by putting other elements into another crystal's structure, and relaxing or resizing it with learned potentials"}, "ground_state": {"method": "r²SCAN", "program": "dft", "energy_above_hull_meV_per_atom": 0, "magnetic_order": "none"}, "notes_on_the_results": {"notes": ["The plasma frequency is 4.65 eV along c, 4.40 along a and 1.61 along b, with a root mean square of 3.81. On their own k-mesh, these sums have 0.38 states per eV and atom at the Fermi level.", "The resistivity times λ is 14.7 × 10⁻¹⁶ Ω m² along c, 15.0 along a and 83.3 along b, with a harmonic mean of 20.4."]}, "run_times": {"this_property": ["r²SCAN single point with band energies (8 atoms, 240 k-points, bands at 90 k-points): 41 s on 4 vCPUs (AMD EPYC).", "r²SCAN single point with band energies, 6 runs (8 atoms, 240 k-points): from 25 s (bands at 320 k-points) to 59 s (bands at 1,400 k-points) on 16 vCPUs (AMD EPYC), summing to 3.2 min.", "BoltzTraP2, band interpolation and Boltzmann transport, 4 runs (8 atoms, 5 bands): from 4 s (90 irreducible k-points) to 11 s (1,400 irreducible k-points) on 4 vCPUs (Intel Xeon), summing to 28 s.", "Together these used 56 vCPU-minutes."]}}